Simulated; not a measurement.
{"formula": "PtIn8O8", "space_group": "Fm-3m", "property": "infrared spectrum", "method": {"name": "r²SCAN, from the harmonic vibrations at Γ and the Born charges", "program": "dft", "known_error": "In our tests of r²SCAN on 200 measured infrared and Raman lines of 41 crystals, half of the frequencies were within 1.6% and nine in ten within 7%, soft ones worst, but no intensity was compared with a measurement."}, "notes": ["Only a few kinds of bond are examined in naming a mode's motion, so it may also stretch others.", "The lines are at their harmonic, transverse frequencies. Stability away from Γ wasn't calculated. Intensities are areas, averaged over directions and for a mole of the formula as it's written. A relative one has the largest as 100, and is null where symmetry forbids the line. Only the main shares of the kinetic energy are given.", "The values leave out spin–orbit coupling.", "The remaining notes are on the crystal's structure and ground state.", "The gap of an oxide of Zn, Cd, In or tetravalent Sn in r²SCAN is often half the real one."], "values": {"infrared_active_lines": 5, "strongest_line_cm-1": 346, "its_intensity_km_per_mol": 12467, "total_intensity_km_per_mol": 13385, "highest_polar_longitudinal_frequency_cm-1": 570, "lines": [{"frequency_cm-1": 76, "symmetry": "T1g", "relative_intensity": null, "raman_active": false, "kinetic_energy": "In 91%"}, {"frequency_cm-1": 85, "symmetry": "T2g", "relative_intensity": null, "raman_active": true, "kinetic_energy": "In 93%"}, {"frequency_cm-1": 106, "symmetry": "T1u", "relative_intensity": 0, "raman_active": false, "kinetic_energy": "In 60%, Pt 37%"}, {"frequency_cm-1": 112, "symmetry": "T2u", "relative_intensity": null, "raman_active": false, "kinetic_energy": "In 99%"}, {"frequency_cm-1": 159, "symmetry": "Eg", "relative_intensity": null, "raman_active": true, "kinetic_energy": "In 98%"}, {"frequency_cm-1": 181, "symmetry": "T1u", "relative_intensity": 2, "raman_active": false, "kinetic_energy": "In 67%, Pt 31%"}, {"frequency_cm-1": 202, "symmetry": "T2g", "relative_intensity": null, "raman_active": true, "kinetic_energy": "In 98%"}, {"frequency_cm-1": 218, "symmetry": "T1u", "relative_intensity": 0, "raman_active": false, "kinetic_energy": "In 82%, Pt 16%"}, {"frequency_cm-1": 236, "symmetry": "A1g", "relative_intensity": null, "raman_active": true, "kinetic_energy": "In 100%"}, {"frequency_cm-1": 282, "symmetry": "T1g", "relative_intensity": null, "raman_active": false, "kinetic_energy": "O 91%", "motion": "stretches In–O"}, {"frequency_cm-1": 298, "symmetry": "Eu", "relative_intensity": null, "raman_active": false, "kinetic_energy": "O 100%", "motion": "stretches In–O"}, {"frequency_cm-1": 346, "symmetry": "T1u", "relative_intensity": 100, "raman_active": false, "kinetic_energy": "O 89%", "motion": "stretches In–O"}, {"frequency_cm-1": 386, "symmetry": "T2g", "relative_intensity": null, "raman_active": true, "kinetic_energy": "O 99%", "motion": "stretches In–O"}, {"frequency_cm-1": 405, "symmetry": "T2u", "relative_intensity": null, "raman_active": false, "kinetic_energy": "O 99%", "motion": "stretches In–O"}, {"frequency_cm-1": 459, "symmetry": "Eg", "relative_intensity": null, "raman_active": true, "kinetic_energy": "O 98%", "motion": "stretches In–O"}, {"frequency_cm-1": 503, "symmetry": "T2g", "relative_intensity": null, "raman_active": true, "kinetic_energy": "O 91%", "motion": "stretches In–O"}, {"frequency_cm-1": 541, "symmetry": "A2u", "relative_intensity": null, "raman_active": false, "kinetic_energy": "O 100%", "motion": "stretches In–O"}, {"frequency_cm-1": 559, "symmetry": "T1u", "relative_intensity": 5, "raman_active": false, "kinetic_energy": "O 93%", "motion": "stretches In–O"}, {"frequency_cm-1": 626, "symmetry": "A1g", "relative_intensity": null, "raman_active": true, "kinetic_energy": "O 100%", "motion": "stretches In–O"}]}, "structure": {"cell": {"a": 10.257}, "sites": [["Pt", "4a", 0, 0, 0], ["In", "8c", 0.25, 0.25, 0.25], ["In", "24e", 0.2559, 0, 0], ["O", "32f", 0.3662, 0.3662, 0.3662]], "relaxed_in": "r²SCAN", "starting_structure": "a guess, made by putting other elements into another crystal's structure, and relaxing or resizing it with learned potentials"}, "ground_state": {"method": "r²SCAN", "program": "dft", "energy_above_hull_meV_per_atom": 0, "magnetic_order": "none"}, "notes_on_the_results": {"notes": ["By symmetry, the optical modes are 2A1g + 2Eg + 4T2g, seen in Raman spectra alone; 5T1u, seen in infrared spectra alone; and A2u + Eu + 2T1g + 2T2u, seen in neither.", "The Born charges, as means over directions and each element's atoms, are −2.40 for Pt, 3.07 for In and −2.77 for O. A flat surface's strongest phonon polariton, at which the permittivity is −1, lies at 463 cm⁻¹."]}, "run_times": {"this_property": ["r²SCAN DFPT Γ-point phonons, permittivity and Born charges with their ground state (17 atoms, 5×5×5 k-mesh, 7×7×7 k-mesh for the density and further k-points of its own for the field's response): 98 s on 16 vCPUs (AMD EPYC)."]}}